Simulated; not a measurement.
{"series": "Selective deposition: RuO₄ [ruthenium tetroxide] on a layer of Si(nPr)(OMe)₃ [trimethoxy(propyl)silane] on each surface", "what_changes": "the surface", "about": "These values are gathered from the members' own records, and the series may have further members that aren't given here. A pair of members is compared in the methods that have both. The methods disagree on it if two put it in opposite orders, each by more than any stated margin, and it's otherwise too close to tell if one is within that margin. Signs are counted likewise. A percentage is null where the mean size is within the margin. Agreement between methods doesn't show that they're right.", "quantities": [{"quantity": "the whole precursor's adsorption energy on the full layer, in eV", "methods_and_checks": ["Plane-wave PAW DFT on slabs in the DFT code. Learned potentials proposed the structures, r²SCAN+rVV10 converged them, and any other method is a single point on those. Energies have no zero-point terms. Each member has the fastest of its searched reactions, by transition-state theory at 250 °C and 10 Pa, so the sort can change along the series. A product can fall back until its by-product leaves, or until a further step uses it up, which is assumed to take a second. An H atom that splits off an arriving molecule on a metal is assumed not to return. The layer is one packing in a small periodic cell, on an ideal slab, and a missing molecule repeats in every cell. A real layer has a range of gaps, and boundaries and dirt, and can spread aside to make room. A co-reactant can also change it, as by hydrolysing a silane's remaining ligands. So these numbers don't say whether a real film grows. No barrier in a layer has been checked against a measurement. Forty cases on layers were searched again, from another seed and with twice the effort. In r²SCAN+rVV10, 76 bound states moved by 0.06 eV on average (5% of the binding), and three were lower by 0.2 to 0.9 eV. 126 reactions' tops moved by 0.15 eV (13% of their mean distance from the gas's level): 12 were lower by 0.2 to 1.3 eV, and 14 higher by 0.2 to 1.0. So the fastest rate at 250 °C moved over a hundredfold on 17 of 75 faces. Both searches share their potentials and their rules for sites, and can miss the same path. These are calculated steps on ideal slabs, and no forecast of whether or where a film grows, even where the methods agree. A rule that we built on such steps called 22 of 50 published cases of selective deposition rightly (44%), where always saying “no selectivity” gets 25."], "members": [{"member": "amorphous SiO₂ with 4.1 OH per nm²", "r²SCAN+rVV10": -0.38, "rev-vdW-DF2": -0.3, "optB88-vdW": -0.44, "HSE06-D3(BJ)": -0.38}, {"member": "bare Ru(0001)", "r²SCAN+rVV10": -4.01, "rev-vdW-DF2": -3.07, "optB88-vdW": -3.25}]}, {"quantity": "the energy of the fastest reaction's top on the full layer, from the reactants, in eV", "methods_and_checks": ["Plane-wave PAW DFT on slabs in the DFT code. Learned potentials proposed the structures, r²SCAN+rVV10 converged them, and any other method is a single point on those. Energies have no zero-point terms. Each member has the fastest of its searched reactions, by transition-state theory at 250 °C and 10 Pa, so the sort can change along the series. A product can fall back until its by-product leaves, or until a further step uses it up, which is assumed to take a second. An H atom that splits off an arriving molecule on a metal is assumed not to return. The layer is one packing in a small periodic cell, on an ideal slab, and a missing molecule repeats in every cell. A real layer has a range of gaps, and boundaries and dirt, and can spread aside to make room. A co-reactant can also change it, as by hydrolysing a silane's remaining ligands. So these numbers don't say whether a real film grows. No barrier in a layer has been checked against a measurement. Forty cases on layers were searched again, from another seed and with twice the effort. In r²SCAN+rVV10, 76 bound states moved by 0.06 eV on average (5% of the binding), and three were lower by 0.2 to 0.9 eV. 126 reactions' tops moved by 0.15 eV (13% of their mean distance from the gas's level): 12 were lower by 0.2 to 1.3 eV, and 14 higher by 0.2 to 1.0. So the fastest rate at 250 °C moved over a hundredfold on 17 of 75 faces. Both searches share their potentials and their rules for sites, and can miss the same path. These are calculated steps on ideal slabs, and no forecast of whether or where a film grows, even where the methods agree. A rule that we built on such steps called 22 of 50 published cases of selective deposition rightly (44%), where always saying “no selectivity” gets 25."], "members": [{"member": "amorphous SiO₂ with 4.1 OH per nm²", "note": "[C₅H₁₂O₂Si]H* + RuO₄ → [C₅H₁₂O₂Si]ORuO₂(OH)*, where the inhibitor's group is in square brackets.", "r²SCAN+rVV10": 0.47, "rev-vdW-DF2": 0.55, "optB88-vdW": 0.43, "HSE06-D3(BJ)": 0.41}, {"member": "bare Ru(0001)", "note": "RuO₄ → RuO₃* + O*. Its top is a constrained structure, and no saddle.", "r²SCAN+rVV10": -4.83, "rev-vdW-DF2": -4.08, "optB88-vdW": -4.27}]}, {"quantity": "the whole precursor's adsorption energy on the layer with one molecule missing, in eV", "methods_and_checks": ["Plane-wave PAW DFT on slabs in the DFT code. Learned potentials proposed the structures, r²SCAN+rVV10 converged them, and any other method is a single point on those. Energies have no zero-point terms. Each member has the fastest of its searched reactions, by transition-state theory at 250 °C and 10 Pa, so the sort can change along the series. A product can fall back until its by-product leaves, or until a further step uses it up, which is assumed to take a second. An H atom that splits off an arriving molecule on a metal is assumed not to return. The layer is one packing in a small periodic cell, on an ideal slab, and a missing molecule repeats in every cell. A real layer has a range of gaps, and boundaries and dirt, and can spread aside to make room. A co-reactant can also change it, as by hydrolysing a silane's remaining ligands. So these numbers don't say whether a real film grows. No barrier in a layer has been checked against a measurement. Forty cases on layers were searched again, from another seed and with twice the effort. In r²SCAN+rVV10, 76 bound states moved by 0.06 eV on average (5% of the binding), and three were lower by 0.2 to 0.9 eV. 126 reactions' tops moved by 0.15 eV (13% of their mean distance from the gas's level): 12 were lower by 0.2 to 1.3 eV, and 14 higher by 0.2 to 1.0. So the fastest rate at 250 °C moved over a hundredfold on 17 of 75 faces. Both searches share their potentials and their rules for sites, and can miss the same path. These are calculated steps on ideal slabs, and no forecast of whether or where a film grows, even where the methods agree. A rule that we built on such steps called 22 of 50 published cases of selective deposition rightly (44%), where always saying “no selectivity” gets 25."], "members": [{"member": "amorphous SiO₂ with 4.1 OH per nm²", "r²SCAN+rVV10": -0.69, "rev-vdW-DF2": -0.55, "optB88-vdW": -0.77, "HSE06-D3(BJ)": -0.69}, {"member": "bare Ru(0001)", "r²SCAN+rVV10": -4.78, "rev-vdW-DF2": -4.2, "optB88-vdW": -4.35}]}]}